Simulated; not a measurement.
{"material": "Fm-3m Pd(100) on Fm-3m MgSe(100)", "family": "metals on semiconductors and insulators", "design": {"substrate": "MgSe", "film": "Pd", "fit": 1}, "method": "One abrupt interface between two stoichiometric slabs in vacuum, at 0 K, with the film strained to the substrate. Indices are on the axes of each space group's standard setting. Each crystal was relaxed beforehand in r²SCAN+rVV10 in VASP. The learned potential PET-MAD ranked its faces and endings, and with D3 chose the arrangement, and but for magnetic metals and some other magnets set the film's thinning and inner displacements and each slab's far face, which DFT holds as they are. r²SCAN+rVV10 in our DFT code (PAW, 480 eV, dipole correction) relaxed up to 6 Å on each side of the interface, and the same atoms of each slab alone, for up to three pairs of endings. The values are those of the pair with the highest work of separation less the cost of its two cuts, which is the potential's less what the bare slabs gain in DFT. Band edges are those of the unstrained bulk crystals in HSE06, plus any spin–orbit shift from r²SCAN in VASP, lined up by the atoms' potentials in each slab's middle, and followed to the interface along any field there.", "check_against_measurements": {"summary": "The barriers were compared with published measurements on 249 pairs, whatever face was measured and with a pair's two barriers related by its measured gap, and were 0.45 eV off for electrons and 0.53 for holes (root mean square), with the largest misses on wide gaps. Their differences between two substrates under one metal beat predicting none, though for electrons only narrowly without the gaps of over 5 eV, but those between two metals on one substrate didn't: they were 0.44 eV off against 0.38, though 70% of those measured at 0.2 eV or more had the right sign. The works were compared with those of 62 pairs, mostly from liquid drops on ceramics or glass and then raised by 28% (the median by which the solid metals' calculated surface energies exceed their liquids' measured surface tensions), and were 0.76 J/m² too high on average, most of all on nitrides, SiC and diamond, and their differences were worse than predicting none (1.04 against 0.54 J/m²). The dipole is unchecked. Where two metals' barriers were calculated to differ by 0.65 eV or more, the measured difference was typically a third of that, so a ranking of metals is the calculation's, and may not hold in real contacts. The 25 electron barriers that were calculated at 0.6 eV or less, with 1.5 eV or more for holes, were 0.5 eV too low on average. About a fifth of the library was added after this comparison: most of its magnets, ordered alloys and semimetals, every crystal of over 24 atoms, and those with Pr, Nd or a noble gas. Eleven electron barriers with those metals, seven of them Cr's, were then 0.77 eV off, or 0.43 without Cr on BN, which was 2.2 eV too low. Three more were stopped unfinished.", "properties": {"electron barrier": {"bar": "missed, with an error in a change of substrate of 0.63 eV, against a bar of 0.40 and 1.31 for predicting no change", "least_change_taken_as_resolved": "0.65 eV"}, "hole barrier": {"bar": "missed, with an error in a change of substrate of 0.80 eV, against a bar of 0.40 and 1.71 for predicting no change", "least_change_taken_as_resolved": "0.8 eV"}}, "failed": {"a barrier's change between two metals on one substrate": "an error of 0.44 eV, against a bar of 0.40 and 0.38 for predicting no change", "work of separation": "an error in a change of 1.04 J/m², against a bar of 0.45 and 0.54 for predicting no change"}}, "known_limit": "Against measurements of liquid metals on crystals with a gap, this method's works of separation did worse than predicting no change. They are those of ideal, clean faces, and can be many times the measured ones, above all on diamond, SiC and nitrides. Our DFT code often warns that a k-mesh, which is shifted off Γ, lacks the crystal's symmetry. For 107 bulk crystals with that warning, the HSE06 gaps were within 0.1 eV of VASP's. Its effect on the slabs is untested.", "warnings": ["Nothing tests how far the two crystals would react in time, or whether this interface could be grown. Other faces, endings or oxygen contents can give very different values."], "substrate": {"formula": "MgSe", "space_group": "Fm-3m", "lattice_lengths_A": [5.451, 5.451, 5.451], "face": "(100)", "cells_in_the_ending": 1, "outer_planes_before_relaxing": "MgSe, MgSe at 2.7 Å", "on_the_relaxed_bare_face": "each element's outermost atom lies at a depth of 0.0 Å for Se and 0.2 Å for Mg", "hse06_gap_eV": 2.54, "r2scan_rvv10_gap_without_spin_orbit_coupling_eV": 2.47, "spin_orbit_coupling_included": true, "bare_ionisation_energy_eV": 5.52, "bare_electron_affinity_eV": 2.98}, "film": {"formula": "Pd", "space_group": "Fm-3m", "lattice_lengths_A": [3.897, 3.897, 3.897], "face": "(100)", "cells_in_the_ending": 1, "outer_planes_before_relaxing": "Pd, Pd at 1.9 Å", "note": "The lattice lengths are the unstrained crystal's, and the bare levels the strained film's.", "bare_work_function_eV": 5.21}, "fit": "2 cells of Pd(100) on 1 of MgSe(100), with [010] along [011], in 14.9 Å² and 26 atoms; the film is strained by −1.1% and −1.1% in the plane and +1.8% along its normal", "values": {"electron_barrier_eV": 0.63, "hole_barrier_eV": 1.91, "work_of_separation_J_per_m2": 1.76, "shortest_distance_across_A": 2.6, "interface_dipole_eV": 1.6}, "standard_errors": {}, "definitions": {"electron_barrier_eV": "The substrate's conduction edge less the Fermi level.", "hole_barrier_eV": "The Fermi level less the substrate's valence edge.", "work_of_separation_J_per_m2": "The energy to part the interface into two relaxed slabs, with the film still strained.", "shortest_distance_across_A": "The shortest distance between an atom of the substrate and one of the film.", "interface_dipole_eV": "How far joining raises the film's levels against the substrate's, from where a common vacuum level puts them."}, "search": ["the learned potential PET-MAD, with D3's dispersion, relaxed 32 placings, and has a work of separation of 1.92 J/m² for this one", "MgSe ends, before relaxing and in one cell of its face, in MgSe, MgSe at 2.7 Å"], "other_endings": [], "bonding": "shortest distance across 2.60 Å (Pd–Se, the film's atom first); contacts within 1.17 times their covalent radii and 0.7 Å of both atoms' shortest: Pd–Se 13.5 per nm² at 2.60–2.61 Å, Pd–Mg 13.5 per nm² at 2.67 Å", "structure": {"cell_A": [[3.854, 0.0, 0.0], [0.0, 3.854, 0.0], [0.0, 0.0, 43.2]], "symbols": "Mg Se Mg Se Mg Se Mg Se Mg Se Mg Se Mg Se Pd Pd Pd Pd Pd Pd Pd Pd Pd Pd Pd Pd", "substrate_atoms": 14, "positions_from_the_learned_potential_A": [[0.01, 3.85, 7.56], [1.93, 1.92, 7.35], [1.93, 1.93, 10.08], [3.85, 3.85, 10.19], [0.0, 3.85, 12.88], [1.93, 1.93, 12.88], [1.93, 1.93, 15.6], [0.0, 3.85, 15.6], [0.0, 3.85, 18.33], [1.93, 1.93, 18.33], [1.93, 1.93, 21.01], [3.85, 0.0, 21.07], [3.85, 0.02, 23.72], [1.92, 1.94, 23.84], [0.93, 0.96, 35.85], [0.93, 2.89, 33.9], [0.93, 0.96, 31.93], [0.94, 2.88, 29.97], [0.92, 0.95, 28.0], [0.93, 2.89, 26.0], [2.86, 2.88, 35.85], [2.86, 0.96, 33.9], [2.86, 2.89, 31.93], [2.86, 0.96, 29.97], [2.87, 2.9, 28.0], [2.86, 0.95, 26.0]], "relaxed_positions_A": [[0.01, 3.85, 7.56], [1.93, 1.92, 7.35], [1.93, 1.93, 10.08], [3.85, 3.85, 10.19], [0.0, 3.85, 12.88], [1.93, 1.93, 12.88], [1.93, 1.93, 15.6], [0.0, 3.85, 15.6], [0.0, 3.85, 18.33], [1.93, 1.93, 18.33], [1.92, 1.93, 21.05], [3.85, 0.0, 21.05], [3.85, 0.02, 23.73], [1.92, 1.94, 23.83], [0.93, 0.96, 35.93], [0.93, 2.89, 33.98], [0.93, 0.96, 32.01], [0.93, 2.89, 30.03], [0.93, 0.96, 28.05], [0.93, 2.9, 26.04], [2.86, 2.89, 35.93], [2.86, 0.96, 33.98], [2.86, 2.89, 32.01], [2.86, 0.96, 30.03], [2.87, 2.9, 28.05], [2.87, 0.95, 26.04]], "largest_force_eV_per_A": 0.071}, "run_times": ["structure search with the learned potential PET-MAD and D3 (26 atoms): 68 s on 16 vCPUs (AMD EPYC).", "r²SCAN+rVV10 potentials and edges of a bulk crystal in our DFT code (2 atoms): 5 s on 16 vCPUs (AMD EPYC).", "HSE06 band edges of a bulk crystal in our DFT code (2 atoms): 6 s on 16 vCPUs (AMD EPYC).", "r²SCAN+rVV10 relaxation of a slab in our DFT code, 3 runs (12 to 26 atoms): 22 to 109 s each on 16 vCPUs (Intel Xeon).", "r²SCAN+rVV10 single point of a slab in our DFT code, 3 runs (12 to 26 atoms): 27 to 72 s each on 16 vCPUs (Intel Xeon)."]}